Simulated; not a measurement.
{"property": "how strain changes a point defect's energies", "host": "germanium", "formula": "Ge", "defect": "S on a site of Ge paired with Sn on a site of Ge", "symbol": "S_Ge–Sn_Ge", "method": "Plane-wave PAW DFT, in a supercell of 256 sites with one k-point away from Γ, Gaussian smearing of 0.01 eV and no symmetry, at 0 K and without vibrations, dispersion or spin–orbit coupling. Each charge starts from its own lowest site, structure and spin, which a search of many sites, rebonded shapes and random moves had found in r²SCAN and HSE06, without strain and with an older build. Other low shapes or spins were tried again here, and any that came lower was taken. HSE06 relaxed the atoms to 0.005 eV/Å without strain, and to 0.01 at each strain of the series. DD-r²SCAN and r²SCAN each moved the atoms again, without strain. Each method has its own lattice and elastic constants, and its cutoff's middle is 390 eV in HSE06, 450 eV in DD-r²SCAN and 450 eV in r²SCAN. DD-r²SCAN is a dielectric-dependent global hybrid on r²SCAN, whose 5.8% of exact exchange is the inverse of r²SCAN's optical permittivity. Each relaxed cell was searched for lower electronic states, with an open shell's net spin held. A strained one starts from the unstrained structure and magnetic order, so another form may come lower under strain. Dipoles come from the stress less the perfect supercell's, averaged over the defect's own symmetry. Charged formation energies have Kumagai and Oba's correction, with r²SCAN's static permittivity and its slope in the strain. Their dipoles take the band edge's own slope, in place of the program's estimated offset.", "known_error": "Against measurements, and as a share of their mean size, HSE06 missed the volumes of 12 dopants in Si, Ge, GaAs and diamond by 20% on average, the pressure shifts of 16 levels in Si, Ge, GaAs and InP by 19%, and the traceless dipoles of 6 defects in Si and diamond by 26%, with every clear sign right. Most of those levels' shifts are largely the band's own. No other host was checked, and so no oxide or nitride.", "definitions": "Strain and stress are positive in tension. The conventional cell's a lies along x and its b in the plane of x and y, and tensors are listed as xx, yy, zz, yz, xz and xy. The elastic dipole is minus the formation energy's slope in the strain, with the atoms' chemical potentials fixed. The relaxation volume is that energy's slope in the pressure, where 1 Å³ is 6.24 meV/GPa. It's the crystal's change of volume at a fixed number of sites. An atom's listed neighbours are only its nearest, and may leave out bonds that are over about a tenth longer. A charged defect's values depend on where its electrons go, and have the Fermi level tied to the valence band's top unless they name the conduction band. Where a strain splits either edge, dipoles and slopes take its mean, while the series takes the highest valence state and the lowest conduction one. Germanium's gap and conduction edge are taken at L, as in the real crystal, though a method can put Γ lower. Under biaxial strain the crystal is a film on the named plane with a free face, and under uniaxial stress a bar along the named direction with free sides, both by linear elasticity. Slopes are for the printed orientation under each equivalent plane or direction. The series takes at each sign the one that lowers the energy most, as if the defect could turn. Each charge is oriented and turned by itself, so the difference of two charges' printed slopes needn't be a level's.", "notes": ["In this host relaxation volumes, and the slopes that follow from them, depend on the supercell's size. In r²SCAN a larger supercell changed 9 of 13 tested states' relaxation volumes in this host by 12 to 36%.", "At a biaxial strain of -2% in HSE06, the charge 0 may have changed its form, as an atom moved 0.52 Å."], "host_crystal": {"space_group": "Fd-3m", "a_b_c_Å": {"HSE06": [5.686, 5.686, 5.686], "DD-r²SCAN": [5.667, 5.667, 5.667], "r²SCAN": [5.676, 5.676, 5.676]}, "volume_per_atom_Å3": {"HSE06": 22.98, "DD-r²SCAN": 22.75, "r²SCAN": 22.86}, "bulk_modulus_GPa": {"HSE06": 72, "DD-r²SCAN": 74, "r²SCAN": 72}, "elastic_constants_in_HSE06_GPa": {"C11": 128, "C12": 44, "C44": 68}, "band_gap_eV": {"HSE06": 0.74, "DD-r²SCAN": 0.67, "r²SCAN": 0.43}, "gap_under_pressure_meV_per_GPa": {"HSE06": 50.6, "DD-r²SCAN": 48.3, "r²SCAN": 46.5}, "dipole_to_add_per_unit_charge_for_the_conduction_band_in_HSE06_eV": [3.7, 3.7, 3.7, 0.0, 0.0, 0.0]}, "states": [{"charge": 2, "net_spin_μB": 0, "structure_in_HSE06": {"point_group_within_0.04_Å": "3m", "in_words": "One Sn has 3 Ge at 2.60 Å and 1 S at 2.67 Å, and lies on a site of Ge, which in the perfect crystal has 4 neighbours at a mean 2.46 Å. One S has 3 Ge at 2.51 Å and 1 Sn at 2.67 Å, and lies on a site of Ge, which in the perfect crystal has 4 neighbours at a mean 2.46 Å.", "nearest_atoms_Å": ["Sn 0.77 0.77 0.77", "S -0.77 -0.77 -0.77", "Ge 0.77 -2.17 -2.17", "Ge -2.17 0.77 -2.17", "Ge -2.17 -2.17 0.77", "Ge -0.81 2.23 2.23", "Ge 2.23 -0.81 2.23", "Ge 2.23 2.23 -0.81"]}, "Bader_charges_and_volumes_in_HSE06": "Sn +0.52 e and 27.0 Å³; S -0.87 e and 26.9 Å³", "elastic_dipole_eV": {"HSE06": [6.2, 6.2, 6.2, -0.3, -0.3, -0.3], "DD-r²SCAN": [6.7, 6.7, 6.7, -0.4, -0.4, -0.4], "r²SCAN": [6.7, 6.7, 6.7, -0.4, -0.4, -0.4]}, "relaxation_volume_Å3": {"HSE06": 13.8, "DD-r²SCAN": 14.5, "r²SCAN": 15.0}, "relaxation_volume_with_the_Fermi_level_at_the_conduction_band_Å3": {"HSE06": 30.0, "DD-r²SCAN": 30.0, "r²SCAN": 29.9}, "slopes_of_the_formation_energy": {"meV_per_%_of_biaxial_strain": {"(0 0 1), (0 1 0), (1 0 0)": {"HSE06": -81, "DD-r²SCAN": -87, "r²SCAN": -88}}, "meV_per_%_of_strain_under_uniaxial_stress": {"[1 1 0], [0 1 1], [1 0 1]": {"HSE06": -36, "DD-r²SCAN": -39, "r²SCAN": -39}, "[1 -1 0], [1 0 -1], [0 1 -1]": {"HSE06": -43, "DD-r²SCAN": -47, "r²SCAN": -47}}}}, {"charge": 1, "net_spin_μB": 1, "structure_in_HSE06": {"point_group_within_0.04_Å": "3m", "in_words": "One Sn has 3 Ge at 2.60 Å and 1 S at 2.64 Å, and lies on a site of Ge, which in the perfect crystal has 4 neighbours at a mean 2.46 Å. One S has 3 Ge at 2.52 to 2.53 Å and 1 Sn at 2.64 Å, and lies 0.15 Å from a site of Ge, which in the perfect crystal has 4 neighbours at a mean 2.46 Å. The largest moments, in μB, are 0.11 on Ge, 0.11 on Ge and 0.10 on Ge.", "nearest_atoms_Å": ["Sn -0.76 -0.76 0.76", "S 0.76 0.76 -0.76", "Ge 2.16 -0.81 -2.16", "Ge -0.81 2.16 -2.16", "Ge 2.16 2.16 0.81", "Ge -2.24 -2.24 -0.79", "Ge 0.79 -2.24 2.24", "Ge -2.24 0.79 2.24"]}, "Bader_charges_and_volumes_in_HSE06": "Sn +0.51 e and 26.9 Å³; S -0.82 e and 26.6 Å³", "elastic_dipole_eV": {"HSE06": [6.8, 6.8, 6.8, 1.3, 1.3, -1.3], "DD-r²SCAN": [7.3, 7.3, 7.3, 1.4, 1.4, -1.4], "r²SCAN": [7.4, 7.4, 7.4, 1.4, 1.4, -1.4]}, "relaxation_volume_Å3": {"HSE06": 15.1, "DD-r²SCAN": 15.8, "r²SCAN": 16.5}, "relaxation_volume_with_the_Fermi_level_at_the_conduction_band_Å3": {"HSE06": 23.2, "DD-r²SCAN": 23.5, "r²SCAN": 23.9}, "slopes_of_the_formation_energy": {"meV_per_%_of_biaxial_strain": {"(0 0 1), (0 1 0), (1 0 0)": {"HSE06": -89, "DD-r²SCAN": -95, "r²SCAN": -96}}, "meV_per_%_of_strain_under_uniaxial_stress": {"[1 1 0], [1 0 -1], [0 1 -1]": {"HSE06": -30, "DD-r²SCAN": -32, "r²SCAN": -33}, "[1 -1 0], [0 1 1], [1 0 1]": {"HSE06": -56, "DD-r²SCAN": -61, "r²SCAN": -61}}}}, {"charge": 0, "net_spin_μB": 0, "structure_in_HSE06": {"point_group_within_0.04_Å": "m", "in_words": "One S lies between the sites, with 2 Ge at 2.36 Å and 1 Sn at 2.54 Å. One Sn has 1 S at 2.54 Å and 3 Ge at 2.60 to 2.61 Å, and lies on a site of Ge, which in the perfect crystal has 4 neighbours at a mean 2.46 Å. A site of Ge, which in the perfect crystal has 4 neighbours at a mean 2.46 Å, is empty, with 1 Ge at 2.17 Å, 1 Sn at 2.50 Å and 2 Ge at 2.62 Å from its middle.", "nearest_atoms_Å": ["S -0.11 0.11 -1.00", "Sn 0.78 -0.78 1.22", "Ge -1.90 1.90 1.08", "Ge -2.12 -0.84 -1.78", "Ge 0.85 2.12 -1.78", "Ge 2.27 -2.27 -0.30", "Ge -0.82 -2.21 2.70", "Ge 2.21 0.82 2.70"]}, "Bader_charges_and_volumes_in_HSE06": "S -0.91 e and 24.9 Å³; Sn +0.57 e and 26.0 Å³", "elastic_dipole_eV": {"HSE06": [4.6, 4.6, 7.0, 4.7, -4.7, -2.1], "DD-r²SCAN": [5.2, 5.2, 7.6, 4.8, -4.8, -2.2], "r²SCAN": [5.2, 5.2, 7.6, 4.7, -4.7, -2.0]}, "relaxation_volume_Å3": {"HSE06": 12.0, "DD-r²SCAN": 13.0, "r²SCAN": 13.4}, "slopes_of_the_formation_energy": {"meV_per_%_of_biaxial_strain": {"(0 0 1)": {"HSE06": -43, "DD-r²SCAN": -50, "r²SCAN": -51}, "(0 1 0), (1 0 0)": {"HSE06": -84, "DD-r²SCAN": -92, "r²SCAN": -92}}, "meV_per_%_of_strain_under_uniaxial_stress": {"[1 1 0]": {"HSE06": 1, "DD-r²SCAN": -3, "r²SCAN": -4}, "[1 -1 0]": {"HSE06": -43, "DD-r²SCAN": -46, "r²SCAN": -46}, "[1 0 -1], [0 1 1]": {"HSE06": -89, "DD-r²SCAN": -94, "r²SCAN": -93}, "[1 0 1], [0 1 -1]": {"HSE06": 7, "DD-r²SCAN": 4, "r²SCAN": 3}}}}], "levels": [{"transition": "(+2/+1)", "above_the_valence_band_eV": {"HSE06": 0.27, "DD-r²SCAN": 0.16, "r²SCAN": 0.02}, "growth_of_its_distance_from_the_valence_band_meV_per_GPa": {"HSE06": 8, "DD-r²SCAN": 8, "r²SCAN": 9}, "growth_of_its_distance_from_the_conduction_band_meV_per_GPa": {"HSE06": 43, "DD-r²SCAN": 40, "r²SCAN": 37}}, {"transition": "(+1/0)", "above_the_valence_band_eV": {"HSE06": 0.51, "DD-r²SCAN": 0.47, "r²SCAN": 0.38}, "growth_of_its_distance_from_the_valence_band_meV_per_GPa": {"HSE06": -19, "DD-r²SCAN": -17, "r²SCAN": -19}, "growth_of_its_distance_from_the_conduction_band_meV_per_GPa": {"HSE06": 70, "DD-r²SCAN": 66, "r²SCAN": 66}}], "agreement_of_the_methods": "Each of the defect's volumes and slopes has 3 methods. Of the 19 that aren't close to zero, they agree on every sign, and their range is a median 8% of the largest size. They agree on the order of the charges' volumes.", "series_in_HSE06": {"hydrostatic_pressure": {"volume_change_%": [-1.5, 0.0, 1.5], "pressure_GPa": [1.13, 0.0, -1.04], "band_gap_eV": [0.796, 0.74, 0.686], "charge_+2": {"change_in_formation_energy_meV": [92, 0, -90], "the_same_at_the_conduction_band_meV": [204, 0, -199], "mean_distance_from_Sn_to_its_3_nearest_Ge_Å": [2.593, 2.604, 2.616], "mean_distance_from_S_to_its_3_nearest_Ge_Å": [2.496, 2.512, 2.527]}, "charge_+1": {"change_in_formation_energy_meV": [101, 0, -100], "the_same_at_the_conduction_band_meV": [156, 0, -155], "mean_distance_from_Sn_to_its_3_nearest_Ge_Å": [2.59, 2.602, 2.614], "mean_distance_from_S_to_its_3_nearest_Ge_Å": [2.513, 2.527, 2.541]}, "charge_0": {"change_in_formation_energy_meV": [79, 0, -83], "mean_distance_from_S_to_its_2_nearest_Ge_Å": [2.351, 2.36, 2.37], "mean_distance_from_Sn_to_its_1_nearest_S_Å": [2.533, 2.545, 2.554]}, "(+2/+1)_above_the_valence_band_eV": [0.277, 0.269, 0.259], "(+1/0)_above_the_valence_band_eV": [0.486, 0.507, 0.525]}, "biaxial_strain_on_(0 0 1)_unless_another_is_named": {"strain_%": [-2.0, -1.0, 0.0, 1.0, 2.0], "stress_GPa": [-3.05, -1.47, 0.0, 1.36, 2.62], "volume_change_per_unit_strain": 1.3, "band_gap_eV": [0.715, 0.735, 0.74, 0.598, 0.45], "rise_of_the_valence_top_beyond_its_mean_slope_meV": [101, 48, 0, 91, 179], "what_spin–orbit_coupling_would_add_to_that_rise_meV": [1, 0, 0, -35, -54], "charge_+2": {"change_in_formation_energy_meV": [348, 173, 0, 99, 185], "the_same_at_the_conduction_band_meV": [297, 162, 0, -186, -396], "mean_distance_from_Sn_to_its_3_nearest_Ge_Å": [2.584, 2.594, 2.604, 2.615, 2.625], "mean_distance_from_S_to_its_3_nearest_Ge_Å": [2.485, 2.498, 2.512, 2.525, 2.539]}, "charge_+1": {"change_in_formation_energy_meV": [241, 128, 0, -3, -22], "the_same_at_the_conduction_band_meV": [216, 123, 0, -146, -312], "mean_distance_from_Sn_to_its_3_nearest_Ge_Å": [2.584, 2.592, 2.602, 2.612, 2.623], "mean_distance_from_S_to_its_3_nearest_Ge_Å": [2.505, 2.515, 2.527, 2.539, 2.551]}, "charge_0": {"plane": ["(0 0 1)", "(0 0 1)", null, "(0 1 0)", "(0 1 0)"], "change_in_formation_energy_meV": [2, 29, 0, -92, -197], "mean_distance_from_S_to_its_2_nearest_Ge_Å": [2.31, 2.344, 2.36, 2.366, 2.371], "mean_distance_from_Sn_to_its_1_nearest_S_Å": [2.583, 2.546, 2.545, 2.559, 2.574]}, "(+2/+1)_above_the_valence_band_eV": [0.162, 0.224, 0.269, 0.167, 0.062], "(+1/0)_above_the_valence_band_eV": [0.268, 0.408, 0.507, 0.419, 0.331]}, "uniaxial_stress_along_[1 1 0]_unless_another_is_named": {"strain_%": [-1.0, 0.0, 1.0], "stress_GPa": [-1.42, 0.0, 1.35], "volume_change_per_unit_strain": 0.64, "band_gap_eV": [0.639, 0.74, 0.616], "rise_of_the_valence_top_beyond_its_mean_slope_meV": [68, 0, 44], "what_spin–orbit_coupling_would_add_to_that_rise_meV": [-27, 0, -12], "charge_+2": {"direction": ["[1 1 0]", null, "[1 -1 0]"], "change_in_formation_energy_meV": [170, 0, 43], "the_same_at_the_conduction_band_meV": [-33, 0, -206], "mean_distance_from_Sn_to_its_3_nearest_Ge_Å": [2.601, 2.604, 2.611], "mean_distance_from_S_to_its_3_nearest_Ge_Å": [2.508, 2.512, 2.522]}, "charge_+1": {"direction": ["[1 1 0]", null, "[1 -1 0]"], "change_in_formation_energy_meV": [91, 0, -23], "the_same_at_the_conduction_band_meV": [-10, 0, -147], "mean_distance_from_Sn_to_its_3_nearest_Ge_Å": [2.599, 2.602, 2.609], "mean_distance_from_S_to_its_3_nearest_Ge_Å": [2.525, 2.527, 2.537]}, "charge_0": {"direction": ["[1 0 1]", null, "[1 0 -1]"], "change_in_formation_energy_meV": [-10, 0, -94], "mean_distance_from_S_to_its_2_nearest_Ge_Å": [2.356, 2.36, 2.361], "mean_distance_from_Sn_to_its_1_nearest_S_Å": [2.533, 2.545, 2.548]}, "(+2/+1)_above_the_valence_band_eV": [0.191, 0.269, 0.204], "(+1/0)_above_the_valence_band_eV": [0.406, 0.507, 0.436]}}, "run_times": ["HSE06 relaxation and search for lower states of the perfect supercell, in the DFT code (256 atoms): 84 s on one H200.", "HSE06 relaxation and search for lower states, in the DFT code, 3 runs (256 atoms): 93 to 123 s each on one H100.", "HSE06 relaxations and searches for lower states under strain of the perfect supercell, in the DFT code, 7 runs (256 atoms): 146 to 286 s each on one H200.", "HSE06 relaxations and searches for lower states under strain, in the DFT code, 3 runs (256 atoms): 704 to 772 s each on one H100.", "r²SCAN relaxation and search for lower states of the perfect supercell, in the DFT code (256 atoms): 252 s on 32 vCPUs (AMD EPYC).", "r²SCAN relaxation, in the DFT code, 2 runs (256 atoms): 387 to 464 s each on 16 vCPUs (AMD EPYC 9755).", "DD-r²SCAN relaxation and search for lower states of the perfect supercell, in the DFT code (256 atoms): 108 s on one H200.", "DD-r²SCAN relaxation and search for lower states, in the DFT code, 3 runs (256 atoms): 109 to 141 s each on one H100.", "r²SCAN relaxation and search for lower states, in the DFT code, 3 runs (256 atoms): 518 to 1,353 s each on 32 vCPUs (AMD EPYC 9755, Intel Xeon 6975P-C)."]}